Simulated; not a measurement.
{"material": "C2/c BiVO₄(010) on Fd-3m C(100)", "family": "junctions of semiconductors and insulators", "design": {"substrate": "C", "film": "BiVO4", "fit": 1}, "method": "One abrupt interface between two stoichiometric slabs in vacuum, at 0 K, with the film strained to the substrate. Indices are on the axes of each space group's standard setting. Each crystal was relaxed beforehand in r²SCAN+rVV10 in VASP. The learned potential PET-MAD ranked its faces and endings, and with D3 chose the arrangement, and but for magnetic metals and some other magnets set the film's thinning and inner displacements and each slab's far face, which DFT holds as they are. r²SCAN+rVV10 in our DFT code (PAW, 480 eV, dipole correction) relaxed up to 6 Å on each side of the interface, and the same atoms of each slab alone, for up to three pairs of endings. The values are those of the pair with the highest work of separation less the cost of its two cuts, which is the potential's less what the bare slabs gain in DFT. Band edges are those of the unstrained bulk crystals in HSE06, plus any spin–orbit shift from r²SCAN in VASP, lined up by the atoms' potentials in each slab's middle, and followed to the interface along any field there.", "check_against_measurements": {"summary": "The valence offsets were compared with published measurements on 103 pairs, whatever face was measured, and the conduction offsets on 40, many of them derived from measured gaps. They were 0.91 and 0.93 eV off (root mean square). Half of the valence offsets were within 0.38 eV, but 19 missed by over 1 eV, and the worst by 3.9 eV. Sorted afterwards, those with a face that is said to be made neutral by a partly filled plane, or with a warning of a field, did no better than predicting no change, and those with a gap of over 6 eV were about 1.2 eV off. The work and the dipole are unchecked. About a fifth of the library was added after this comparison: most of its magnets, ordered alloys and semimetals, every crystal of over 24 atoms, and those with Pr, Nd or a noble gas.", "properties": {"valence offset": {"bar": "missed, with a mean error in a change of 0.92 eV, against a bar of 0.35 and 1.76 for predicting no change", "least_change_taken_as_resolved": "0.95 eV"}, "conduction offset": {"bar": "missed, with a mean error in a change of 0.70 eV, against a bar of 0.35 and 1.42 for predicting no change", "least_change_taken_as_resolved": "0.95 eV"}}}, "warnings": ["Nothing tests how far the two crystals would react in time, or whether this interface could be grown. Other faces, endings or oxygen contents can give very different values."], "caution": "Some of these results are doubtful; see the notes after them.", "substrate": {"formula": "C", "space_group": "Fd-3m", "lattice_lengths_A": [3.559, 3.559, 3.559], "face": "(100)", "cells_in_the_ending": 1, "outer_planes_before_relaxing": "C, C at 0.9 Å, C at 1.8 Å, C at 2.7 Å", "hse06_gap_eV": 5.3, "r2scan_rvv10_gap_without_spin_orbit_coupling_eV": 4.34, "spin_orbit_coupling_included": false, "bare_ionisation_energy_eV": 6.67, "bare_electron_affinity_eV": 1.37}, "film": {"formula": "BiVO4", "space_group": "C2/c", "lattice_lengths_A": [7.231, 11.564, 5.11], "face": "(010)", "cells_in_the_ending": 1, "outer_planes_before_relaxing": "O₂, BiV at 0.9 Å, O₂ at 1.8 Å, O₂ at 2.9 Å", "on_the_relaxed_bare_face": "each element's outermost atom lies at a depth of 0.0 Å for O, 1.0 Å for V and 1.0 Å for Bi", "note": "The lattice lengths are the unstrained crystal's, and the bare levels the strained film's.", "hse06_gap_eV": 3.14, "r2scan_rvv10_gap_without_spin_orbit_coupling_eV": 2.34, "spin_orbit_coupling_included": true, "bare_ionisation_energy_eV": 7.94, "bare_electron_affinity_eV": 4.8}, "fit": "1 cell of BiVO₄(010) on 4 of C(100), with [101] along [011], in 25.3 Å² and 120 atoms; the film is strained by −1.5% and −1.7% in the plane and +2.1% along its normal", "values": {"valence_offset_eV": -1.96, "conduction_offset_eV": -4.13, "work_of_separation_J_per_m2": 2.59, "shortest_distance_across_A": 1.39, "interface_dipole_eV": -0.69, "alignment": "staggered (type II), with the lower conduction edge in BiVO₄ and the higher valence edge in C"}, "standard_errors": {"valence_offset_eV": 0.01, "conduction_offset_eV": 0.01, "interface_dipole_eV": 0.01}, "definitions": {"valence_offset_eV": "The film's valence edge less the substrate's.", "conduction_offset_eV": "The film's conduction edge less the substrate's.", "work_of_separation_J_per_m2": "The energy to part the interface into two relaxed slabs, with the film still strained.", "shortest_distance_across_A": "The shortest distance between an atom of the substrate and one of the film.", "interface_dipole_eV": "How far joining raises the film's levels against the substrate's, from where a common vacuum level puts them.", "standard_errors": "Rough allowances for tied endings, a field in a slab, charge in r²SCAN's bands or a semimetal's gap on the k-mesh. They aren't statistical, and leave out the method's own error."}, "search": ["the learned potential PET-MAD, with D3's dispersion, relaxed 32 placings of 2 pairs of endings, and has a work of separation of 2.14 J/m² for this one", "C ends, before relaxing and in one cell of its face, in C, C at 0.9 Å, C at 1.8 Å, C at 2.7 Å", "BiVO₄ ends, before relaxing and in one cell of its face, in O₂, BiV at 0.9 Å, O₂ at 1.8 Å, O₂ at 2.9 Å", "the far face of C, away from the interface, is capped with hydrogen, which the count of atoms includes"], "other_endings": ["in the same DFT with BiVO₄ ending in another arrangement of the same planes, which ranks 0.01 J/m² behind: valence offset −1.94 eV, conduction offset −4.11 eV, dipole −0.66 eV and work of separation 2.59 J/m², with a bare ionisation energy of 7.95 eV for BiVO₄ and O–C nearest across (its joined cell's furthest atom, of O, moved 1.07 Å; less sure, for states deep in a bare slab's gap)", "another pair of endings ties with the first, in this ranking or in the potential's alone, so its values could have come first"], "bonding": "shortest distance across 1.39 Å (O–C, the film's atom first); contacts within 1.17 times their covalent radii and 0.7 Å of both atoms' shortest: O–C 7.9 per nm² at 1.39–1.40 Å, Bi–C 7.9 per nm² at 2.37–2.39 Å", "structure": {"cell_A": [[5.033, 0.0, 0.0], [0.0, 5.033, 0.0], [0.0, 0.0, 51.2]], "symbols": "C C C C C C C C C C C C C C C C H H C C C C C C C C C C C C C C C C H H C C C C C C C C C C C C C C C C H H C C C C C C C C C C C C C C C C H H O O Bi V O O O O V Bi O O O O Bi V O O O O V Bi O O O O Bi V O O O O V Bi O O O O Bi V O O O O V Bi O O", "substrate_atoms": 72, "positions_from_the_learned_potential_A": [[0.15, 1.26, 7.54], [5.03, 0.0, 8.37], [1.26, 0.0, 9.27], [1.26, 1.26, 10.15], [5.03, 1.26, 11.04], [0.0, 0.0, 11.93], [1.26, 0.0, 12.82], [1.26, 1.26, 13.71], [0.0, 1.26, 14.6], [0.0, 0.0, 15.49], [1.26, 0.0, 16.38], [1.27, 1.26, 17.26], [5.03, 1.26, 18.1], [5.03, 0.0, 18.96], [1.16, 5.02, 19.95], [0.81, 1.27, 20.74], [4.79, 1.26, 6.52], [1.15, 1.26, 7.28], [0.15, 3.78, 7.54], [5.03, 2.52, 8.37], [1.26, 2.52, 9.27], [1.26, 3.77, 10.15], [5.03, 3.77, 11.04], [0.0, 2.52, 11.93], [1.26, 2.52, 12.82], [1.26, 3.77, 13.71], [0.0, 3.77, 14.6], [0.0, 2.52, 15.49], [1.26, 2.52, 16.38], [1.27, 3.78, 17.26], [5.03, 3.78, 18.11], [5.03, 2.52, 18.94], [1.16, 2.53, 19.92], [0.84, 3.76, 20.78], [4.79, 3.78, 6.52], [1.15, 3.77, 7.28], [2.66, 1.26, 7.54], [2.51, 0.0, 8.37], [3.77, 0.0, 9.27], [3.78, 1.26, 10.15], [2.52, 1.26, 11.04], [2.52, 0.0, 11.93], [3.77, 0.0, 12.82], [3.77, 1.26, 13.71], [2.52, 1.26, 14.6], [2.52, 0.0, 15.49], [3.77, 0.0, 16.38], [3.76, 1.26, 17.26], [2.52, 1.26, 18.2], [2.52, 5.03, 19.13], [3.87, 5.02, 19.96], [4.23, 1.28, 20.75], [2.27, 1.26, 6.52], [3.67, 1.26, 7.28], [2.66, 3.78, 7.54], [2.51, 2.52, 8.37], [3.77, 2.52, 9.27], [3.78, 3.77, 10.15], [2.52, 3.77, 11.04], [2.52, 2.52, 11.93], [3.77, 2.52, 12.82], [3.77, 3.77, 13.71], [2.52, 3.77, 14.6], [2.52, 2.52, 15.49], [3.77, 2.52, 16.38], [3.76, 3.78, 17.26], [2.52, 3.78, 18.2], [2.52, 2.52, 19.12], [3.87, 2.53, 19.93], [4.19, 3.77, 20.78], [2.27, 3.78, 6.52], [3.67, 3.77, 7.28], [1.66, 2.75, 44.67], [4.4, 4.23, 44.68], [3.03, 1.0, 43.71], [0.51, 3.5, 43.73], [1.32, 4.81, 42.83], [4.74, 2.21, 42.81], [2.29, 2.21, 41.85], [3.77, 4.8, 41.84], [3.03, 3.5, 40.94], [0.51, 0.99, 40.92], [1.8, 4.16, 39.98], [4.27, 2.84, 39.98], [4.31, 0.33, 38.86], [1.76, 1.64, 38.86], [0.52, 3.5, 37.92], [3.03, 0.98, 37.92], [3.69, 2.27, 36.99], [2.37, 4.73, 36.98], [4.88, 4.73, 35.92], [1.18, 2.27, 35.92], [0.52, 0.98, 34.99], [3.03, 3.5, 34.98], [4.27, 1.64, 34.05], [1.79, 0.33, 34.05], [1.79, 2.84, 32.96], [4.27, 4.15, 32.96], [3.03, 0.98, 32.02], [0.52, 3.5, 32.02], [1.18, 4.78, 31.09], [4.88, 2.22, 31.08], [2.37, 2.22, 30.02], [3.69, 4.78, 30.02], [3.03, 3.5, 29.09], [0.51, 0.98, 29.08], [1.76, 4.15, 28.15], [4.31, 2.85, 28.15], [4.44, 0.4, 26.9], [1.97, 1.7, 27.03], [0.63, 3.37, 26.18], [3.06, 0.84, 26.01], [3.78, 1.76, 24.66], [2.44, 4.4, 25.46], [0.07, 4.49, 23.89], [1.27, 1.82, 24.47], [0.06, 1.07, 23.56], [2.52, 3.46, 22.52], [3.81, 1.35, 22.09], [1.26, 1.32, 22.05]], "relaxed_positions_A": [[0.15, 1.26, 7.54], [5.03, 0.0, 8.37], [1.26, 0.0, 9.27], [1.26, 1.26, 10.15], [5.03, 1.26, 11.04], [0.0, 0.0, 11.93], [1.26, 0.0, 12.82], [1.26, 1.26, 13.71], [0.0, 1.26, 14.6], [0.0, 0.0, 15.49], [1.26, 0.0, 16.38], [1.27, 1.26, 17.27], [5.03, 1.26, 18.11], [5.03, 0.0, 18.97], [1.17, 5.02, 19.96], [0.81, 1.26, 20.76], [4.79, 1.26, 6.52], [1.15, 1.26, 7.28], [0.15, 3.78, 7.54], [5.03, 2.52, 8.37], [1.26, 2.52, 9.27], [1.26, 3.77, 10.15], [5.03, 3.77, 11.04], [0.0, 2.52, 11.93], [1.26, 2.52, 12.82], [1.26, 3.77, 13.71], [0.0, 3.77, 14.6], [0.0, 2.52, 15.49], [1.26, 2.52, 16.38], [1.27, 3.78, 17.27], [5.03, 3.78, 18.11], [5.03, 2.52, 18.96], [1.17, 2.52, 19.94], [0.87, 3.76, 20.79], [4.79, 3.78, 6.52], [1.15, 3.77, 7.28], [2.66, 1.26, 7.54], [2.51, 0.0, 8.37], [3.77, 0.0, 9.27], [3.78, 1.26, 10.15], [2.52, 1.26, 11.04], [2.52, 0.0, 11.93], [3.77, 0.0, 12.82], [3.77, 1.26, 13.71], [2.52, 1.26, 14.6], [2.52, 0.0, 15.49], [3.77, 0.0, 16.38], [3.77, 1.26, 17.27], [2.52, 1.26, 18.21], [2.51, 5.03, 19.14], [3.85, 5.03, 19.96], [4.23, 1.27, 20.76], [2.27, 1.26, 6.52], [3.67, 1.26, 7.28], [2.66, 3.78, 7.54], [2.51, 2.52, 8.37], [3.77, 2.52, 9.27], [3.78, 3.77, 10.15], [2.52, 3.77, 11.04], [2.52, 2.52, 11.93], [3.77, 2.52, 12.82], [3.77, 3.77, 13.71], [2.52, 3.77, 14.6], [2.52, 2.52, 15.49], [3.77, 2.52, 16.38], [3.77, 3.78, 17.27], [2.52, 3.78, 18.2], [2.52, 2.52, 19.13], [3.86, 2.53, 19.94], [4.18, 3.77, 20.79], [2.27, 3.78, 6.52], [3.67, 3.77, 7.28], [1.68, 2.82, 44.68], [4.42, 4.3, 44.68], [3.04, 1.07, 43.71], [0.53, 3.57, 43.73], [1.33, 4.89, 42.83], [4.75, 2.29, 42.81], [2.3, 2.29, 41.85], [3.78, 4.87, 41.84], [3.05, 3.57, 40.94], [0.53, 1.06, 40.93], [1.82, 4.23, 39.98], [4.28, 2.91, 39.98], [4.33, 0.4, 38.86], [1.78, 1.71, 38.86], [0.53, 3.57, 37.93], [3.05, 1.05, 37.92], [3.71, 2.34, 36.99], [2.38, 4.81, 36.99], [4.9, 4.8, 35.92], [1.2, 2.34, 35.92], [0.53, 1.05, 34.99], [3.05, 3.57, 34.98], [4.29, 1.71, 34.05], [1.81, 0.4, 34.05], [1.81, 2.92, 32.96], [4.29, 4.23, 32.96], [3.05, 1.05, 32.03], [0.53, 3.57, 32.02], [1.19, 4.86, 31.09], [4.9, 2.29, 31.09], [2.38, 2.29, 30.02], [3.71, 4.86, 30.02], [3.05, 3.57, 29.09], [0.53, 1.06, 29.08], [1.78, 4.23, 28.15], [4.33, 2.92, 28.15], [4.45, 0.46, 26.94], [1.97, 1.78, 27.04], [0.62, 3.44, 26.11], [3.07, 0.91, 26.04], [3.76, 1.82, 24.69], [2.45, 4.46, 25.48], [0.08, 4.55, 23.97], [1.23, 1.92, 24.49], [0.06, 1.12, 23.57], [2.54, 3.6, 22.5], [3.82, 1.33, 22.11], [1.25, 1.29, 22.07]], "largest_force_eV_per_A": 0.145}, "notes_on_the_results": {"known_limit": "Our DFT code often warns that a k-mesh, which is shifted off Γ, lacks the crystal's symmetry. For 107 bulk crystals with that warning, the HSE06 gaps were within 0.1 eV of VASP's. Its effect on the slabs is untested. C2/c BiVO₄'s gap here, which adds spin–orbit shifts from r²SCAN in VASP to HSE06's edges at a set of k-points, is probably wider than HSE06's own. ", "warnings": ["Alone, the slab of C has states deep in its gap, as a face that isn't fully reconstructed does. Its bare levels, the dipole and the work may therefore be far from a real surface's, and so may the line-up where the crystals hardly bond."]}, "run_times": ["structure search with the learned potential PET-MAD and D3 (120 atoms): 415 s on 16 vCPUs (AMD EPYC).", "r²SCAN+rVV10 potentials and edges of a bulk crystal in our DFT code, 2 runs (2 to 12 atoms): 7 s each on 16 vCPUs (AMD EPYC).", "HSE06 band edges of a bulk crystal in our DFT code, 2 runs (2 to 12 atoms): 4 to 14 s each on 16 vCPUs (AMD EPYC).", "r²SCAN+rVV10 relaxation of a slab in our DFT code, 8 runs (48 to 120 atoms): 51 to 741 s each on 16 vCPUs (AMD EPYC, Intel Xeon).", "r²SCAN+rVV10 single point of a slab in our DFT code, 5 runs (48 to 120 atoms): 18 to 49 s each on 16 vCPUs (AMD EPYC, Intel Xeon)."]}